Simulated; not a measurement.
{"formula": "MgNb3S6", "space_group": "P6_322", "property": "plasma frequency and Fermi velocity", "method": {"name": "r²SCAN", "program": "The DFT code and BoltzTraP2 26.3.1", "known_error": "In our tests on 28 metals, its plasma frequencies missed the measured ones by 13% in the median and were mostly too high, most of all in the magnets Fe and FeSn, at 1.7 and 2.6 times the measured."}, "notes": ["BoltzTraP2 interpolated the bands from 120 irreducible k-points. The sums over the Fermi surface are at 300 K, without spin–orbit coupling. The plasma frequency is Drude's, unscreened. All electrons are taken to have one mean free path λ, which isn't calculated. Correlations that make electrons heavier are left out."], "values": {"plasma_frequency_eV": 2.37, "rms_fermi_velocity_1e5_m_per_s": 3.45, "resistivity_times_mean_free_path_1e-16_ohm_m2": 30.7, "lowest_plasma_frequency_eV": 1.37, "highest_plasma_frequency_eV": 2.74, "resistivity_times_mean_free_path_along_best_axis_1e-16_ohm_m2": 23.4, "resistivity_times_mean_free_path_along_worst_axis_1e-16_ohm_m2": 81.9}, "structure": {"cell": {"a": 5.822, "c": 12.894}, "sites": [["Mg", "2c", "1/3", "2/3", 0.25], ["Nb", "2a", 0, 0, 0], ["Nb", "4f", "1/3", "2/3", 0.502], ["S", "12i", -0.0001, 0.3322, 0.3793]], "relaxed_in": "r²SCAN", "starting_structure": "a guess, made by putting other elements into another crystal's structure, and relaxing or resizing it with learned potentials"}, "ground_state": {"method": "r²SCAN", "program": "dft", "energy_above_hull_meV_per_atom": 0, "magnetic_order": "none"}, "notes_on_the_results": {"notes": ["The plasma frequency is 2.74 eV in the ab plane and 1.37 along c, with a root mean square of 2.37. On their own k-mesh, these sums have 0.34 states per eV and atom at the Fermi level.", "The resistivity times λ is 23.4 × 10⁻¹⁶ Ω m² in the ab plane and 81.9 along c, with a harmonic mean of 30.7."]}, "run_times": {"this_property": ["r²SCAN single point with band energies, 5 runs (20 atoms, 147 k-points): from 12 s (bands at 30 k-points) to 70 s (bands at 320 k-points) on 16 vCPUs (AMD EPYC), summing to 3.0 min.", "BoltzTraP2, band interpolation and Boltzmann transport, 3 runs (20 atoms, 6 bands): from 2 s (48 irreducible k-points) to 3 s (120 irreducible k-points) on 4 vCPUs (Intel Xeon), summing to 8 s.", "Together these used 48 vCPU-minutes."]}}